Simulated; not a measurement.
{"material": "C2/c Bi₂Se₃O₁₀(100) on Fm-3m HoN(100)", "family": "junctions of semiconductors and insulators", "design": {"substrate": "HoN", "film": "Bi2Se3O10", "fit": 1}, "method": "One abrupt interface between two stoichiometric slabs in vacuum, at 0 K, with the film strained to the substrate. Indices are on the axes of each space group's standard setting. Each crystal was relaxed beforehand in r²SCAN+rVV10 in VASP. The learned potential PET-MAD ranked its faces and endings, and with D3 chose the arrangement, and but for magnetic metals and some other magnets set the film's thinning and inner displacements and each slab's far face, which DFT holds as they are. r²SCAN+rVV10 in our DFT code (PAW, 480 eV, dipole correction) relaxed up to 6 Å on each side of the interface, and the same atoms of each slab alone, for up to three pairs of endings. The values are those of the pair with the highest work of separation less the cost of its two cuts, which is the potential's less what the bare slabs gain in DFT. Band edges are those of the unstrained bulk crystals in HSE06, plus any spin–orbit shift, lined up by the atoms' potentials in each slab's middle, and followed to the interface along any field there. The spin–orbit shifts of Bi₂Se₃O₁₀ are HSE06's own, on that build. They're how far the whole zone's edges move, against the mean potential, when the coupling is turned on. The spin–orbit shifts of HoN are from r²SCAN in VASP.", "check_against_measurements": {"summary": "The valence offsets were compared with published measurements on 103 pairs, whatever face was measured, and the conduction offsets on 40, many of them derived from measured gaps. They were 0.91 and 0.93 eV off (root mean square). Half of the valence offsets were within 0.38 eV, but 19 missed by over 1 eV, and the worst by 3.9 eV. Sorted afterwards, those with a face that is said to be made neutral by a partly filled plane, or with a warning of a field, did no better than predicting no change, and those with a gap of over 6 eV were about 1.2 eV off. The work and the dipole are unchecked. About a fifth of the library was added after this comparison: most of its magnets, ordered alloys and semimetals, every crystal of over 24 atoms, and those with Pr, Nd or a noble gas.", "properties": {"valence offset": {"bar": "missed, with a mean error in a change of 0.92 eV, against a bar of 0.35 and 1.76 for predicting no change", "least_change_taken_as_resolved": "0.95 eV"}, "conduction offset": {"bar": "missed, with a mean error in a change of 0.70 eV, against a bar of 0.35 and 1.42 for predicting no change", "least_change_taken_as_resolved": "0.95 eV"}}}, "known_limit": "Where our DFT code holds a lanthanide's 4f shell in the core, it uses pslibrary's PAW files with an added f projector. That projector was set by agreement with VASP, so a repeat in VASP isn't wholly independent. Our DFT code often warns that a k-mesh, which is shifted off Γ, lacks the crystal's symmetry. For 107 bulk crystals with that warning, the HSE06 gaps were within 0.1 eV of VASP's. Its effect on the slabs is untested.", "warnings": ["The 4f electrons of Ho are held in the core, as for a trivalent atom, by pslibrary's PAW files with an added f projector that was set by agreement with VASP.", "Only those faces of Bi₂Se₃O₁₀ that have small cells were tried, so it may have one of lower energy.", "Nothing tests how far the two crystals would react in time, or whether this interface could be grown. Other faces, endings or oxygen contents can give very different values."], "caution": "Some of these results are doubtful; see the notes after them.", "substrate": {"formula": "HoN", "space_group": "Fm-3m", "lattice_lengths_A": [4.844, 4.844, 4.844], "face": "(100)", "cells_in_the_ending": 1, "outer_planes_before_relaxing": "HoN, HoN at 2.4 Å", "on_the_relaxed_bare_face": "each element's outermost atom lies at a depth of 0.0 Å for Ho and 0.0 Å for N", "hse06_gap_eV": 0.83, "r2scan_rvv10_gap_without_spin_orbit_coupling_eV": 0.37, "spin_orbit_coupling_included": true, "bare_ionisation_energy_eV": 3.91, "bare_electron_affinity_eV": 3.08}, "film": {"formula": "Bi2Se3O10", "space_group": "C2/c", "lattice_lengths_A": [15.754, 7.417, 8.029], "face": "(100)", "cells_in_the_ending": 1, "outer_planes_before_relaxing": "O, SeO at 1.2 Å, O at 1.6 Å, O at 2.7 Å (the cut goes through a plane of Se₂O₄, and leaves it partly filled, with SeO₂)", "on_the_relaxed_bare_face": "each element's outermost atom lies at a depth of 0.0 Å for O, 1.5 Å for Se and 3.9 Å for Bi", "note": "The lattice lengths are the unstrained crystal's, and the bare levels the strained film's.", "hse06_gap_eV": 4.45, "r2scan_rvv10_gap_without_spin_orbit_coupling_eV": 3.95, "spin_orbit_coupling_included": true, "bare_ionisation_energy_eV": 9.19, "bare_electron_affinity_eV": 4.74}, "fit": "1 cell of Bi₂Se₃O₁₀(100) on 5 of HoN(100), with [001] along [01-3], in 58.7 Å² and 190 atoms; the film is strained by +3.3% and −4.6% in the plane and +1.6% along its normal", "values": {"valence_offset_eV": -2.77, "conduction_offset_eV": 0.84, "work_of_separation_J_per_m2": 1.18, "shortest_distance_across_A": 1.84, "interface_dipole_eV": 2.5, "alignment": "straddling (type I), with the lower conduction edge in HoN and the higher valence edge in HoN"}, "standard_errors": {}, "definitions": {"valence_offset_eV": "The film's valence edge less the substrate's.", "conduction_offset_eV": "The film's conduction edge less the substrate's.", "work_of_separation_J_per_m2": "The energy to part the interface into two relaxed slabs, with the film still strained.", "shortest_distance_across_A": "The shortest distance between an atom of the substrate and one of the film.", "interface_dipole_eV": "How far joining raises the film's levels against the substrate's, from where a common vacuum level puts them."}, "search": ["the learned potential PET-MAD, with D3's dispersion, relaxed 32 placings, and has a work of separation of 1.29 J/m² for this one", "HoN ends, before relaxing and in one cell of its face, in HoN, HoN at 2.4 Å", "Bi₂Se₃O₁₀ ends, before relaxing and in one cell of its face, in O, SeO at 1.2 Å, O at 1.6 Å, O at 2.7 Å (the cut goes through a plane of Se₂O₄, and leaves it partly filled, with SeO₂)", "the potential has no spin, and was given Y in place of Ho"], "other_endings": [], "bonding": "shortest distance across 1.84 Å (Se–N, the film's atom first); contacts within 1.17 times their covalent radii and 0.7 Å of both atoms' shortest: Se–N 1.7 per nm² at 1.84 Å, O–Ho 6.8 per nm² at 2.29–2.77 Å", "structure": {"cell_A": [[3.425, 6.851, 0.0], [-6.851, 3.425, 0.0], [0.0, 0.0, 60.48]], "symbols": "Ho N Ho N Ho N Ho N Ho N Ho N Ho N Ho N Ho N Ho N Ho N Ho N Ho N Ho N Ho N Ho N Ho N Ho N Ho N Ho N Ho N Ho N Ho N Ho N Ho N Ho N Ho N Ho N Ho N Ho N Ho N Ho N Ho N Ho N Ho N Ho N Ho N Ho N Ho N Ho N Ho N Ho N Ho N Ho N Ho N Ho N Ho N Ho N Ho N Ho N O O Se O O Se Se O O Bi Bi O O O O O O O O Bi Bi O O Se Se O O O O Se Se O O O O Se Se O O Bi Bi O O O O O O O O Bi Bi O O Se Se O O O O Se Se O O O O Se Se O O Bi Bi O O O O O O O O Bi Bi O O Se Se O O Se O O", "substrate_atoms": 100, "positions_from_the_learned_potential_A": [[-1.71, 5.14, 6.77], [-3.43, 6.85, 6.81], [-3.42, 3.43, 9.16], [-1.72, 5.14, 9.14], [-1.71, 5.14, 11.63], [-3.43, 3.43, 11.63], [-3.43, 3.43, 14.05], [-1.71, 5.14, 14.05], [-1.71, 5.14, 16.47], [-3.43, 6.85, 16.47], [-3.43, 3.43, 18.9], [-1.71, 5.14, 18.9], [-1.71, 5.14, 21.32], [-3.43, 3.43, 21.32], [-3.43, 3.43, 23.74], [-1.71, 5.14, 23.74], [-1.71, 5.13, 26.2], [-3.42, 3.41, 26.18], [-3.5, 3.52, 28.64], [-1.68, 5.18, 28.49], [-1.71, 8.56, 6.77], [3.42, 6.85, 6.81], [-3.42, 6.85, 9.16], [-1.72, 8.56, 9.14], [-1.71, 8.56, 11.63], [-3.43, 6.85, 11.63], [-3.43, 6.85, 14.05], [-1.71, 8.56, 14.05], [-1.71, 8.56, 16.47], [-3.43, 10.28, 16.47], [-3.43, 6.85, 18.9], [-1.71, 8.56, 18.9], [-1.71, 8.56, 21.32], [-3.43, 6.85, 21.32], [-3.43, 6.85, 23.74], [-1.71, 8.56, 23.74], [-1.71, 8.56, 26.22], [-3.42, 6.85, 26.19], [-3.41, 6.83, 28.64], [-1.75, 8.56, 28.55], [-5.14, 5.14, 6.77], [-0.0, 3.42, 6.81], [-6.85, 3.43, 9.16], [-5.14, 5.14, 9.14], [-5.14, 5.14, 11.63], [0.0, 0.0, 11.63], [0.0, 0.0, 14.05], [-5.14, 5.14, 14.05], [-5.14, 5.14, 16.47], [-0.0, 3.43, 16.47], [0.0, 0.0, 18.9], [-5.14, 5.14, 18.9], [-5.14, 5.14, 21.32], [0.0, 0.0, 21.32], [0.0, 0.0, 23.74], [-5.14, 5.14, 23.74], [-5.16, 5.14, 26.21], [3.4, 6.86, 26.24], [-3.42, 10.18, 28.76], [-5.13, 5.13, 28.5], [1.71, 5.14, 6.77], [-0.0, 6.85, 6.81], [0.0, 3.43, 9.16], [1.71, 5.14, 9.14], [1.71, 5.14, 11.63], [-0.0, 3.43, 11.63], [-0.0, 3.43, 14.05], [1.71, 5.14, 14.05], [1.71, 5.14, 16.47], [-0.0, 6.85, 16.47], [-0.0, 3.43, 18.9], [1.71, 5.14, 18.9], [1.71, 5.14, 21.32], [-0.0, 3.43, 21.32], [-0.0, 3.43, 23.74], [1.71, 5.14, 23.74], [1.73, 5.15, 26.2], [-0.01, 3.41, 26.18], [0.09, 3.48, 28.64], [1.76, 5.08, 28.49], [-1.71, 1.71, 6.77], [-3.43, 3.42, 6.81], [0.0, 6.85, 9.16], [-1.72, 1.71, 9.14], [-1.71, 1.71, 11.63], [-0.0, 6.85, 11.63], [-0.0, 6.85, 14.05], [-1.71, 1.71, 14.05], [-1.71, 1.71, 16.47], [-3.43, 3.43, 16.47], [-0.0, 6.85, 18.9], [-1.71, 1.71, 18.9], [-1.71, 1.71, 21.32], [-0.0, 6.85, 21.32], [-0.0, 6.85, 23.74], [-1.71, 1.71, 23.74], [-1.71, 1.72, 26.24], [0.02, 6.87, 26.23], [-0.05, 6.8, 28.67], [-1.75, 1.81, 28.7], [-4.18, 5.86, 53.71], [-2.32, 7.39, 52.39], [-3.33, 6.11, 52.38], [-2.6, 4.71, 51.79], [-4.41, 6.34, 51.06], [-0.59, 3.23, 50.68], [-0.08, 7.23, 50.8], [0.37, 4.61, 50.47], [-3.34, 2.04, 51.04], [-4.34, 8.34, 49.95], [-3.87, 3.93, 49.97], [0.18, 2.0, 49.79], [-1.4, 7.13, 49.71], [1.23, 6.92, 49.63], [-1.75, 3.66, 49.4], [-3.09, 9.75, 48.25], [-3.33, 5.63, 48.25], [1.71, 4.14, 48.11], [-3.86, 2.61, 48.03], [-0.87, 1.4, 47.88], [-1.12, 5.88, 47.89], [-5.59, 5.15, 47.14], [-2.08, 7.67, 47.0], [-4.43, 6.36, 47.09], [-1.81, 9.35, 47.07], [-0.89, 3.42, 46.56], [0.67, 6.8, 46.59], [-0.55, 0.6, 45.44], [-2.08, 5.45, 45.47], [1.52, 6.54, 45.19], [-1.74, 3.86, 45.21], [-3.09, 2.94, 44.96], [1.86, 4.95, 44.92], [0.67, 6.97, 43.83], [-0.89, 3.6, 43.81], [-2.64, 7.47, 43.35], [-5.31, 4.53, 43.39], [-1.54, 8.76, 43.35], [-5.04, 6.2, 43.38], [-2.9, 2.19, 42.52], [0.88, 4.61, 42.5], [-1.84, 6.32, 42.39], [0.13, 0.98, 42.43], [-4.09, 4.1, 42.17], [-3.73, 8.14, 42.12], [-1.68, 3.74, 40.83], [1.38, 6.56, 40.89], [-0.51, 8.39, 40.62], [0.95, 3.43, 40.58], [-2.87, 5.65, 40.48], [-3.23, 10.08, 40.51], [-0.8, 5.94, 39.65], [-0.74, 1.65, 39.62], [0.29, 7.23, 39.65], [-0.46, 3.31, 39.62], [-3.02, 7.73, 39.18], [-4.89, 4.25, 39.2], [-2.68, 4.91, 38.05], [2.64, 6.33, 38.09], [-4.03, 3.99, 37.8], [-3.87, 8.16, 37.82], [1.63, 3.82, 37.57], [-3.7, 2.4, 37.53], [-4.88, 4.43, 36.44], [-3.02, 7.9, 36.42], [-1.29, 1.49, 35.96], [-0.53, 5.36, 36.0], [-0.15, 2.73, 35.9], [-0.23, 7.03, 36.04], [-4.91, 6.47, 35.22], [-1.21, 8.79, 35.18], [-0.61, 0.34, 34.88], [-1.96, 5.25, 35.06], [0.69, 4.94, 34.78], [-2.43, 2.33, 34.91], [-3.43, 7.92, 33.43], [-4.08, 3.91, 33.41], [1.0, 2.38, 33.25], [-0.87, 7.44, 33.3], [1.93, 6.47, 33.02], [-1.89, 3.93, 33.21], [-6.32, 3.48, 31.98], [-2.52, 5.87, 31.89], [-5.14, 4.7, 32.2], [-2.22, 7.5, 32.25], [-1.8, 1.71, 32.43], [-3.01, 3.03, 30.8], [-1.77, 1.89, 30.62], [1.44, 7.0, 30.57], [-0.28, 2.67, 30.73]], "relaxed_positions_A": [[-1.71, 5.14, 6.77], [-3.43, 6.85, 6.81], [-3.42, 3.43, 9.16], [-1.72, 5.14, 9.14], [-1.71, 5.14, 11.63], [-3.43, 3.43, 11.63], [-3.43, 3.43, 14.05], [-1.71, 5.14, 14.05], [-1.71, 5.14, 16.47], [-3.43, 6.85, 16.47], [-3.43, 3.43, 18.9], [-1.71, 5.14, 18.9], [-1.71, 5.14, 21.32], [-3.43, 3.43, 21.32], [-3.43, 3.43, 23.74], [-1.71, 5.14, 23.74], [-1.71, 5.12, 26.15], [-3.41, 3.41, 26.15], [-3.51, 3.54, 28.57], [-1.67, 5.19, 28.43], [-1.71, 8.56, 6.77], [3.42, 6.85, 6.81], [-3.42, 6.85, 9.16], [-1.72, 8.56, 9.14], [-1.71, 8.56, 11.63], [-3.43, 6.85, 11.63], [-3.43, 6.85, 14.05], [-1.71, 8.56, 14.05], [-1.71, 8.56, 16.47], [-3.43, 10.28, 16.47], [-3.43, 6.85, 18.9], [-1.71, 8.56, 18.9], [-1.71, 8.56, 21.32], [-3.43, 6.85, 21.32], [-3.43, 6.85, 23.74], [-1.71, 8.56, 23.74], [-1.7, 8.56, 26.16], [-3.41, 6.85, 26.16], [-3.4, 6.84, 28.49], [-1.75, 8.57, 28.47], [-5.14, 5.14, 6.77], [-0.0, 3.42, 6.81], [-6.85, 3.43, 9.16], [-5.14, 5.14, 9.14], [-5.14, 5.14, 11.63], [0.0, 0.0, 11.63], [0.0, 0.0, 14.05], [-5.14, 5.14, 14.05], [-5.14, 5.14, 16.47], [0.0, 3.43, 16.47], [0.0, 0.0, 18.9], [-5.14, 5.14, 18.9], [-5.14, 5.14, 21.32], [0.0, 0.0, 21.32], [0.0, 0.0, 23.74], [-5.14, 5.14, 23.74], [-5.16, 5.14, 26.15], [3.4, 6.86, 26.22], [-3.4, 10.17, 28.61], [-5.12, 5.13, 28.43], [1.71, 5.14, 6.77], [-0.0, 6.85, 6.81], [0.0, 3.43, 9.16], [1.71, 5.14, 9.14], [1.71, 5.14, 11.63], [0.0, 3.43, 11.63], [0.0, 3.43, 14.05], [1.71, 5.14, 14.05], [1.71, 5.14, 16.47], [0.0, 6.85, 16.47], [0.0, 3.43, 18.9], [1.71, 5.14, 18.9], [1.71, 5.14, 21.32], [0.0, 3.43, 21.32], [0.0, 3.43, 23.74], [1.71, 5.14, 23.74], [1.72, 5.15, 26.15], [-0.01, 3.4, 26.15], [0.11, 3.48, 28.57], [1.75, 5.08, 28.42], [-1.71, 1.71, 6.77], [-3.43, 3.42, 6.81], [0.0, 6.85, 9.16], [-1.72, 1.71, 9.14], [-1.71, 1.71, 11.63], [0.0, 6.85, 11.63], [0.0, 6.85, 14.05], [-1.71, 1.71, 14.05], [-1.71, 1.71, 16.47], [-3.43, 3.43, 16.47], [0.0, 6.85, 18.9], [-1.71, 1.71, 18.9], [-1.71, 1.71, 21.32], [0.0, 6.85, 21.32], [0.0, 6.85, 23.74], [-1.71, 1.71, 23.74], [-1.72, 1.73, 26.16], [0.03, 6.87, 26.2], [-0.06, 6.79, 28.57], [-1.76, 1.82, 28.65], [-4.26, 5.82, 53.7], [-2.39, 7.35, 52.38], [-3.41, 6.07, 52.37], [-2.68, 4.67, 51.78], [-4.48, 6.3, 51.04], [-0.67, 3.19, 50.66], [-0.15, 7.19, 50.79], [0.3, 4.57, 50.45], [-3.42, 2.0, 51.02], [-4.41, 8.3, 49.94], [-3.94, 3.89, 49.95], [0.11, 1.96, 49.78], [-1.47, 7.08, 49.7], [1.16, 6.88, 49.61], [-1.82, 3.62, 49.39], [-3.16, 9.71, 48.23], [-3.4, 5.59, 48.24], [1.64, 4.09, 48.1], [-3.93, 2.57, 48.02], [-0.94, 1.36, 47.87], [-1.19, 5.84, 47.87], [-5.67, 5.11, 47.12], [-2.15, 7.63, 46.99], [-4.51, 6.32, 47.08], [-1.89, 9.31, 47.06], [-0.96, 3.38, 46.55], [0.59, 6.76, 46.57], [-0.63, 0.56, 45.42], [-2.16, 5.41, 45.46], [1.45, 6.5, 45.17], [-1.82, 3.82, 45.19], [-3.16, 2.89, 44.94], [1.78, 4.9, 44.9], [0.6, 6.93, 43.81], [-0.96, 3.56, 43.79], [-2.72, 7.43, 43.34], [-5.39, 4.49, 43.38], [-1.62, 8.72, 43.34], [-5.11, 6.16, 43.37], [-2.98, 2.15, 42.51], [0.8, 4.57, 42.48], [-1.91, 6.28, 42.38], [0.06, 0.94, 42.41], [-4.17, 4.06, 42.16], [-3.8, 8.1, 42.1], [-1.76, 3.7, 40.82], [1.31, 6.51, 40.88], [-0.59, 8.35, 40.6], [0.87, 3.39, 40.56], [-2.95, 5.61, 40.47], [-3.3, 10.04, 40.49], [-0.88, 5.9, 39.64], [-0.82, 1.61, 39.61], [0.22, 7.19, 39.64], [-0.54, 3.27, 39.6], [-3.09, 7.69, 39.16], [-4.96, 4.21, 39.19], [-2.76, 4.87, 38.04], [2.56, 6.29, 38.07], [-4.11, 3.95, 37.79], [-3.95, 8.12, 37.81], [1.56, 3.77, 37.56], [-3.77, 2.36, 37.52], [-4.96, 4.39, 36.43], [-3.09, 7.86, 36.41], [-1.37, 1.44, 35.9], [-0.63, 5.31, 35.95], [-0.23, 2.68, 35.86], [-0.34, 6.99, 36.01], [-4.98, 6.46, 35.15], [-1.29, 8.73, 35.09], [-0.72, 0.29, 34.82], [-2.04, 5.21, 35.01], [0.6, 4.89, 34.75], [-2.51, 2.28, 34.86], [-3.49, 7.86, 33.48], [-4.14, 3.81, 33.39], [0.98, 2.32, 33.21], [-0.95, 7.43, 33.21], [1.83, 6.49, 32.9], [-1.95, 3.84, 33.13], [-6.37, 3.36, 32.05], [-2.65, 5.79, 31.96], [-5.19, 4.59, 32.18], [-2.36, 7.43, 32.24], [-1.82, 1.69, 32.36], [-2.95, 3.06, 30.73], [-1.75, 1.87, 30.49], [1.43, 6.98, 30.5], [-0.24, 2.59, 30.66]], "largest_force_eV_per_A": 0.156}, "notes_on_the_results": {"warnings": ["Bi₂Se₃O₁₀'s bare levels, and so the dipole, are those of its partly filled plane, and may be far from a real surface's. So may the line-up, where the crystals hardly bond.", "The joined cell has rearranged, moving an atom of O in Bi₂Se₃O₁₀ by 2.4 Å, and another search could end elsewhere.", "Alone, the slab of Bi₂Se₃O₁₀ has rearranged, moving an atom of O by 1.4 Å. Its bare levels are that slab's, and the work is measured against it.", "In the joined cell, through much of the slab of Bi₂Se₃O₁₀, some distances between neighbours have changed by about 0.3 Å beyond any strain, so it may no longer have the structure that is named.", "The comparison with measurements had no search of the whole zone, and took every spin–orbit shift from r²SCAN, so it doesn't test how the edges of Bi₂Se₃O₁₀ are found here."]}, "run_times": ["structure search with the learned potential PET-MAD and D3 (190 atoms): 779 s on 16 vCPUs (AMD EPYC).", "r²SCAN+rVV10 potentials and edges of a bulk crystal in our DFT code, 2 runs (2 to 30 atoms): 5 to 12 s each on 16 vCPUs (AMD EPYC).", "HSE06 band edges of a bulk crystal in our DFT code (2 atoms): 7 s on 16 vCPUs (AMD EPYC).", "HSE06 band edges of a bulk crystal in our DFT code (30 atoms): 10 s on 60 vCPUs (AMD EPYC).", "r²SCAN+rVV10 relaxation of a slab in our DFT code, 3 runs (90 to 190 atoms): 59 to 1,482 s each on 16 vCPUs (Intel Xeon).", "r²SCAN+rVV10 single point of a slab in our DFT code, 3 runs (90 to 190 atoms): 110 to 1,126 s each on 16 vCPUs (Intel Xeon).", "HSE06 band edges of HoN, at listed points and over the zone, in our DFT code (2 atoms): 7 s on 16 vCPUs (AMD EPYC).", "HSE06 band edges of Bi₂Se₃O₁₀, at listed points and over the zone, in our DFT code (30 atoms): 31 s on 16 vCPUs (Intel Xeon).", "HSE06 band edges of Bi₂Se₃O₁₀ over the zone, without and with spin–orbit coupling, each started from r²SCAN, in our DFT code (30 atoms): 659 s on 16 vCPUs (Intel Xeon)."]}